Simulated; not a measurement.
{"formula": "Mn6ZnGe6", "space_group": "P6/mmm", "property": "magnetic ground state among collinear orders", "method": {"name": "r²SCAN", "program": "dft", "known_error": "On metals of V to Ni other than oxides and halides in our tests, it told rightly whether a magnet has a net moment or is an antiferromagnet in 82 of 96, made strong magnets' net moments 14% too large on average, and gave moments to 13 of 22 that have no magnetic order. Its competing phases and elements may have used any of our builds. Put on one zero, their energies agreed within 0.13 meV per atom in nine of ten, but about one magnetic run in fifty ended in another state."}, "notes": ["The moments are spins alone, and a site's is that within a sphere whose radius is about 0.4 of its atom's shortest bond.", "A label such as Ge1 counts that element's sites, in the structure's order.", "Moments that are too large can reverse the polarisation's sign, as they do in iron.", "In our tests r²SCAN made most magnetic metals' net moments too large, a few by over half. A weak moment can be several times too large, and even a large one may not be real."], "caution": "Some of these results are doubtful; see the notes after them.", "structure": {"cell": {"a": 5.15, "c": 8.177}, "sites": [["Mn", "6i", 0.5, 0, 0.2509], ["Zn", "1a", 0, 0, 0], ["Ge", "2c", "1/3", "2/3", 0], ["Ge", "2d", "1/3", "2/3", 0.5], ["Ge", "2e", 0, 0, 0.3107]], "relaxed_in": "r²SCAN", "starting_structure": "a guess, made by putting other elements into another crystal's structure, and relaxing or resizing it with learned potentials"}, "values": {"magnetic_order": "ferromagnetic", "kind_of_order_is_decided_in_this_method": false, "net_moment_μB_per_formula_unit": 14.59, "magnetisation_T": 0.91, "site_moments_μB": {"Mn": 2.56, "Ge1": -0.13, "Ge2": -0.13, "Ge3": -0.13}, "spin_polarisation_at_fermi_level_percent": -6, "list_of_orders": [{"order": "parallel spins", "energy_meV_per_magnetic_atom": 0}, {"order": "spins opposed in none of the Mn–Mn pairs at 2.57 Å, none at 4.07 Å and all at 4.10 Å", "energy_meV_per_magnetic_atom": 23}, {"order": "spins opposed in none of the Mn–Mn pairs at 2.57 Å, all at 4.07 Å and none at 4.10 Å", "energy_meV_per_magnetic_atom": 30}, {"order": "spins opposed in 1/3 of the Mn–Mn pairs at 2.57 Å, none at 4.07 Å and none at 4.10 Å", "energy_meV_per_magnetic_atom": 33}]}, "ground_state": {"method": "r²SCAN", "program": "dft", "energy_above_hull_meV_per_atom": 102}, "notes_on_the_results": {"notes": ["By their coarse meshes of k-points, the list's energies can be several meV off.", "The polarisation is averaged over about 0.1 eV, and is negative since it favours the minority spin.", "The magnetic order is undecided, since the lowest states are too close to rank with confidence. One of them has opposed spins and no net moment, and the values are for another.", "This is the lowest state found from 16 collinear starts. The list's distances and energies, per Mn, are from rougher runs with fewer k-points, on the structure relaxed from parallel spins. With the two compared states relaxed and with the full k-points, the best other state (spins opposed in 1/3 of the pairs at 2.57 Å, none at 4.07 Å and none at 4.10 Å) lies 0.1 meV per Mn higher. The list leaves out further states, from +89 up.", "The best other state, which lay at +33 meV per Mn in the rougher runs, has relaxed into a structure that differs from the ground state's by a strain of up to 3.3% and shifts of up to 0.54 Å. A start with parallel spins that is relaxed from there reaches no clearly lower form."]}}